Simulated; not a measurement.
{"title": "P (adatom) + Ge (top layer) → P (top layer) + Ge (adatom), on Ge(001)-2×1", "sort": "incorporation of an adatom", "process": "epitaxy on Ge from the vapour, or its doping, pretreatment or contamination", "equation": "P (adatom) + Ge (top layer) → P (top layer) + Ge (adatom)", "surface": "Ge(001)-2×1: rows of dimers, eight to a cell. It is clean.", "series": [{"series": "incorporation of an adatom, as the crystal changes (dopant: P; face: (001)-2×1; cover: none)", "what_changes": "the crystal", "here": "Ge"}, {"series": "incorporation of an adatom, as the dopant changes (crystal: Ge; face: (001)-2×1; cover: none)", "what_changes": "the dopant", "here": "P"}], "method": {"slab": "The slab has 7 atomic layers, and was built at the bulk's r²SCAN+rVV10 lattice constants. Its lowest two layers are held, as is the underside's ending of H. The top's reconstruction and cover were chosen, and weren't tested against others. For this record DFT relaxed all but the 64 held atoms of the slab's 145 (Ge₁₁₂PH₃₂), in a periodic cell of 16.00 by 16.00 Å at 90° (2.56 nm²) that is 25 Å high.", "dft": "Plane-wave PAW DFT in our DFT code, with a cutoff of 510 eV (around which the plane waves fade out), the single k-point (0.25, 0.25), Gaussian smearing of 0.02 eV and a dipole correction. Structures were converged on r²SCAN+rVV10's own forces, to 0.03 eV/Å unless a doubt says otherwise, by our optimiser, in which a learned potential only chooses the next point. Each energy is then a single point with a search for lower electronic states, magnetic ones included. The values in HSE06-D3(BJ), rev-vdW-DF2 and RPBE are such single points on r²SCAN+rVV10's structures, and not those methods' own minima or saddles. RPBE has no dispersion term, so can put a state that dispersion binds, as it does a large adsorbed molecule, far too high. The values on a finer k-mesh are single points on the same structures.", "search": "Where a state's sites or forms were searched, that was done with the potential PET-MAD (PET-MAD-S 1.6, learned from r²SCAN without spin), with D3(BJ) added. DFT relaxed the lowest few, and its lowest is given, passing over any that were seen to have split or swapped atoms. A lower form may exist.", "warnings": "The optimiser's points go through the program's interface for dynamics, which can warn of a trajectory's energy whenever the search jumps to an unrelated structure. A real change of electronic state at a given structure shows against its single point, and is then listed as a doubt."}, "known_errors": ["This sort of energy hasn't been checked against measurements.", "On our structures, mostly of non-metals, VASP's single points repeated 133 of r²SCAN+rVV10's barriers to 0.008 eV on average (1% of their mean size), and 159 reaction energies to 0.012 eV (1%). A finer k-mesh moved such values by under 0.01 eV on average (under 1%), and by 0.17 eV at most.", "Energies are electronic ones, extrapolated to no smearing, with no zero-point, thermal or entropy terms and no spin–orbit coupling. They hold for this slab and coverage, and the slab's size wasn't varied for this case."], "values": [{"quantity": "incorporation energy", "definition": "The change in energy as an adatom of P and one Ge atom of the top layer swap roles, which is negative where that is favoured. Each adatom is in the lowest place that was found near the site, other than those in which it enters the lattice, which can be lower. No path between the two was calculated.", "eV": {"r²SCAN+rVV10": -0.26, "HSE06-D3(BJ)": -0.25, "rev-vdW-DF2": -0.33, "RPBE": -0.36, "r²SCAN+rVV10 on a finer k-mesh": -0.26}, "agreement": "The slab's 3 methods with dispersion agree on the sign, and span 0.08 eV, or 31% of r²SCAN+rVV10's value. RPBE, without dispersion, has the same sign as r²SCAN+rVV10."}], "states": {"about": "All of these are r²SCAN+rVV10's, unless a key names another method. An atom's number is its place in the cell, and a bonded neighbour is any atom within about 1.3 times the sum of the covalent radii, which at a saddle can be a mere contact. Bader's charges are left out where their basins were doubtful, and on a slab with covalent bonds between like atoms, where their signs can mislead. Löwdin's are on another scale, and are too positive by the electrons that their orbitals miss, as their mean shows. Atoms' moments are Hirshfeld's. A slab's gap and edges are those of the whole thin slab at its k-points, surface states and underside included, so they aren't the material's own. Those points omit Γ, so they can overstate even the slab's gap, and serve only to compare states. The dipole is the whole cell's, and is positive where its positive end is on top.", "each": [{"state": "P as an adatom", "formula": "Ge₁₁₂PH₃₂", "forms_relaxed_by_dft": 2, "bonded_neighbours_Å": {"P145": "Ge7 2.34, Ge23 2.37, Ge11 2.38", "Ge11": "P145 2.38, Ge12 2.54, Ge27 2.55, Ge23 2.56"}, "loewdin_charges_e": {"P145": -0.05, "Ge11": 0.13, "mean of all atoms": 0.03}, "moments_muB": {"cell": 1.0, "Ge8": 0.5}, "gap_eV": {"r²SCAN+rVV10": 0.56, "HSE06-D3(BJ)": 0.88}, "band_edges_from_the_vacuum_eV": {"r²SCAN+rVV10": {"highest_filled": -5.01, "lowest_empty": -4.44}, "HSE06-D3(BJ)": {"highest_filled": -5.09, "lowest_empty": -4.21}}, "dipole_e_Å": -0.17, "positions_Å": "Ge7 9.00 4.19 15.24; Ge11 9.05 7.86 15.24; Ge12 11.53 7.98 15.78; Ge23 8.04 6.05 13.74; Ge27 8.11 10.00 14.24; P145 7.81 6.01 16.10"}, {"state": "P in the top layer, and the Ge atom that it displaced as an adatom nearby", "formula": "Ge₁₁₂PH₃₂", "forms_relaxed_by_dft": 8, "bonded_neighbours_Å": {"Ge145": "Ge12 2.49, Ge16 2.55, Ge28 2.65", "P11": "Ge27 2.39, Ge23 2.39, Ge12 2.39"}, "loewdin_charges_e": {"Ge145": 0.1, "P11": -0.12, "mean of all atoms": 0.03}, "moments_muB": {"cell": 1.0, "Ge145": 0.45, "Ge16": 0.13}, "gap_eV": {"r²SCAN+rVV10": 0.57, "HSE06-D3(BJ)": 0.86}, "band_edges_from_the_vacuum_eV": {"r²SCAN+rVV10": {"highest_filled": -5.13, "lowest_empty": -4.56}, "HSE06-D3(BJ)": {"highest_filled": -5.22, "lowest_empty": -4.36}}, "dipole_e_Å": -0.16, "positions_Å": "P11 8.57 8.01 15.36; Ge12 10.96 8.09 15.22; Ge16 11.03 11.91 15.17; Ge23 8.15 6.02 14.10; Ge27 8.10 10.00 14.13; Ge28 11.88 10.00 13.80; Ge145 12.07 9.96 16.44"}]}, "run_times": ["relaxations with the learned potential PET-MAD and D3(BJ), 2 runs (145 atoms): 308 to 339 s each on 8 vCPUs (AMD EPYC, Intel Xeon).", "a run of our DFT code that needed more memory, 10 runs (145 atoms): 377 to 2,331 s each on 16 vCPUs (AMD EPYC, AMD EPYC 9755, Intel Xeon).", "r²SCAN+rVV10 relaxation in our DFT code, with the learned potential PET-MAD choosing the steps, 10 runs (145 atoms): 311 to 1,213 s each on 32 vCPUs (AMD EPYC, AMD EPYC 9755, Intel Xeon).", "r²SCAN+rVV10 single point in our DFT code, with a search for lower electronic states, 10 runs (145 atoms): 289 to 1,010 s each on 16 vCPUs (AMD EPYC, AMD EPYC 9755, Intel Xeon).", "rev-vdW-DF2 single point in our DFT code, with a search for lower electronic states, 2 runs (145 atoms): 193 to 417 s each on 16 vCPUs (AMD EPYC, Intel Xeon).", "RPBE single point in our DFT code, with a search for lower electronic states, 2 runs (145 atoms): 396 to 657 s each on 16 vCPUs (AMD EPYC 9755, Intel Xeon).", "HSE06-D3(BJ) single point in our DFT code, with a search for lower electronic states, 2 runs (145 atoms): 1,584 to 1,794 s each on 32 vCPUs (AMD EPYC 9755).", "r²SCAN+rVV10 single point in our DFT code, with a search for lower electronic states, 2 runs (145 atoms): 632 to 1,584 s each on 60 vCPUs (Intel Xeon)."]}